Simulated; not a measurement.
{"series": "added HX (7.6 per nm², or 2/3 for each (1×1) cell of the unreconstructed face), on GaN(0001), with OH on three in four of the top Ga atoms and H₂O on the rest", "what_changes": "the halogen X", "about": "These values are gathered from the members' own records, and the series may have further members that aren't given here. A pair of members is compared in the methods that have both. The methods disagree on it if two put it in opposite orders, each by more than any stated margin, and it's otherwise too close to tell if one is within that margin. Signs are counted likewise. A percentage is null where the mean size is within the margin. Agreement between methods doesn't show that they're right.", "quantities": [{"quantity": "the mean energy of HX(g) → HX(surface, split or whole), in eV", "methods_and_checks": ["r²SCAN+rVV10, on the lowest structures that a search on learned potentials and DFT's relaxations found. A mean or a change counts from the starting surface. RPBE, rev-vdW-DF2 and HSE06 are single points on the r²SCAN+rVV10 structures and lattice, and of those only rev-vdW-DF2 has dispersion. The cell keeps the untreated lattice, so a modified layer can be strained. Energies have no zero-point, thermal or spin–orbit terms, and none is a barrier. These values haven't been checked against measurements. "], "members": [{"member": "F", "note": "Back bonds broken in the cell: 7. Added atoms that lie beneath a neighbour, other than H on N, O or a halogen: 1. Atoms other than H, N, O, S and halogens that lie over 1.2 Å from the starting places that they best match: 2 Ga (up to 4.4 Å; 2 lifted by over 1.5 Å, and at most 3.0). Still whole: 0 of the 8 HF. New bonds to the starting surface's terminal groups aren't counted, though those can take part. Formed, and still on the surface: 2 H₂O and 1 NH₃ (1 bonded to an atom of the surface). Its own record lists a doubt.", "RPBE": -0.92, "rev-vdW-DF2": -1.13, "HSE06": -1.12}, {"member": "Cl", "note": "Back bonds broken in the cell: 8. Added atoms that lie beneath a neighbour, other than H on N, O or a halogen: 0. Atoms other than H, N, O, S and halogens that lie over 1.2 Å from the starting places that they best match: 2 Ga (up to 4.7 Å; 2 lifted by over 1.5 Å, and at most 3.1). Still whole: 0 of the 8 HCl. New bonds to the starting surface's terminal groups aren't counted, though those can take part. Formed, and still on the surface: 1 H₂O and 1 NH₄⁺. Its own record lists a doubt.", "r²SCAN+rVV10": -1.34, "RPBE": -0.81, "rev-vdW-DF2": -1.19, "HSE06": -1.11}]}, {"quantity": "the rise of the vacuum level over the slab's inside, in eV", "methods_and_checks": ["r²SCAN+rVV10, on the lowest structures that a search on learned potentials and DFT's relaxations found. A mean or a change counts from the starting surface. RPBE, rev-vdW-DF2 and HSE06 are single points on the r²SCAN+rVV10 structures and lattice, and of those only rev-vdW-DF2 has dispersion. The cell keeps the untreated lattice, so a modified layer can be strained. Energies have no zero-point, thermal or spin–orbit terms, and none is a barrier. These values haven't been checked against measurements. A rebuilt layer's shift of levels depends on the structure that its search ended in, which all the methods share. In 76 such layers a second search moved it by a mean 22% (0.24 eV) in r²SCAN+rVV10, and by up to 2 eV, with a change of sign. It moved 78 plain overlayers' shifts by a mean 4%, and seven of those by 0.05 to 0.5 eV."], "members": [{"member": "F", "note": "Its own record lists a doubt.", "RPBE": 0.69, "rev-vdW-DF2": 0.69, "HSE06": 0.76}, {"member": "Cl", "note": "Its own record lists a doubt.", "RPBE": 1.28, "rev-vdW-DF2": 1.2, "HSE06": 1.33}]}, {"quantity": "the energy to take off GaX₃(g), in eV", "methods_and_checks": ["r²SCAN+rVV10. Each value is one local removal from the lowest structure that a search found, with ligands from within 5 Å. What stays behind was only relaxed, so a value is an upper bound, and can jump by several eV between members with the atom that was within reach and how well its hole heals. All the methods share those structures, so their agreement doesn't make such a jump a trend in etching. None has been checked against a measurement. RPBE, rev-vdW-DF2 and HSE06 are single points on the r²SCAN+rVV10 structures and lattice, and of those only rev-vdW-DF2 has dispersion. The cell keeps the untreated lattice, so a modified layer can be strained. Energies have no zero-point, thermal or spin–orbit terms, and none is a barrier."], "members": [{"member": "F", "note": "Bonds cut: 4 Ga–O and 1 Ga–F. It had 2 of its 3 ligands, and took 1 from other atoms. Its own record lists a doubt.", "RPBE": 1.97, "rev-vdW-DF2": 2.93, "HSE06": 2.85}, {"member": "Cl", "note": "Bonds cut: 4 Ga–O and 1 Ga–Cl. It had 2 of its 3 ligands, and took 1 from other atoms. Its own record lists a doubt.", "RPBE": 1.0, "rev-vdW-DF2": 3.07, "HSE06": 2.5}]}, {"quantity": "the energy to take off NH₃(g), in eV", "methods_and_checks": ["r²SCAN+rVV10. Each value is one local removal from the lowest structure that a search found, with ligands from within 5 Å. What stays behind was only relaxed, so a value is an upper bound, and can jump by several eV between members with the atom that was within reach and how well its hole heals. All the methods share those structures, so their agreement doesn't make such a jump a trend in etching. None has been checked against a measurement. RPBE, rev-vdW-DF2 and HSE06 are single points on the r²SCAN+rVV10 structures and lattice, and of those only rev-vdW-DF2 has dispersion. The cell keeps the untreated lattice, so a modified layer can be strained. Energies have no zero-point, thermal or spin–orbit terms, and none is a barrier."], "members": [{"member": "F", "note": "Bonds cut: 1 Ga–N. It had 3 of its 3 ligands already. With the rest in its lowest known form it would be 1.66 eV in r²SCAN+rVV10. Its own record lists a doubt.", "RPBE": 1.02, "rev-vdW-DF2": 1.6, "HSE06": 1.49}, {"member": "Cl", "note": "Bonds cut: 1 N–H. It had 3 of its 3 ligands already. Its own record lists a doubt.", "RPBE": 1.37, "rev-vdW-DF2": 1.67, "HSE06": 1.61}]}]}